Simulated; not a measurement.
{"property": "segregation of a dopant, solute or vacancy to a planar fault", "host": "Ta", "host_structure": "bcc", "fault": "top of the slip by 1/2[1 -1 1] on (1 1 0)", "guest": "Fe on a site of Ta", "series": ["Guests on sites of Ta at the top of the slip by 1/2[1 -1 1] on (1 1 0) in bcc Ta"], "definition": "A segregation energy is that of the cell with the guest at a site, less that with it at the reference, 10.6 Å from the fault's middle. A negative one means that the fault binds the guest. The crystal has slipped by 0.50 of the vector, where its energy is highest, so a negative one lowers the barrier to slip.", "method": "r²SCAN, with plane waves and PAW, in a fixed periodic cell of 108 sites, in which the faults lie 21 Å apart and the guest 9.3 Å from its images. The learned potential PET-MAD, which knows no charge, relaxed 15 starts, with the guest or its neighbours pushed off each site. r²SCAN relaxed every atom, from each ideal site, keeping each start's symmetry, with each atomic plane's centre held sideways. The plane waves faded out smoothly about a cutoff of 510 eV, with Gaussian smearing of 0.2 eV, and energies are taken to zero width. It was relaxed on 4×3×1 k-points, and its energy is on 7×6×2 (generalised). The DFT code's search for lower electronic states ran on each final structure, on the coarser mesh, and included magnetic ones. PBEsol and RPBE repeated the main sites as single points on r²SCAN's structures, at 390 and 390 eV. The structures were scaled by 0.993 for PBEsol and 1.010 for RPBE, which brings the pure host to that functional's own volume. There is no spin–orbit coupling, and no vibration or temperature. Neighbours are listed out to 3.49 Å, or to 1.22 times the nearest one's distance if that is more.", "known_errors": "These segregation energies haven't been checked against measurements. Wider or longer cells, or denser k-meshes, moved the energies of ten substitutional solutes in nonmagnetic elemental metals by 0.005 eV (5%) on average, and at most by 0.02. Larger cells weren't tried in compounds. A search with three times the starts and no symmetry changed one of 13 cases drawn at random, none of them an interstitial, by over 0.01 eV. That was Ni in TiN, by 0.06, which can leave its site in several directions. A metal's expansion is an estimate, corrected by the finer mesh's stress and a guessed stiffness, and can differ by 0.05 Å from its relaxed structure's.", "doubts": ["Some of these results are doubtful; see the notes after them."], "segregation_energy_on_the_site_nearest_the_fault's_middle_eV": {"r2SCAN": -0.022, "PBEsol": 0.069, "RPBE": 0.044}, "agreement": "The methods disagree on the sign. They span 0.091, or 202% of their mean size.", "sites": [{"height_ang": -1.24, "segregation_energy_eV": {"r2SCAN": -0.022, "PBEsol": 0.069, "RPBE": 0.044}, "r2SCAN": {"without_the_guest": {"neighbours_ang": "6 Ta at 2.863, 2 Ta at 2.870, 2 Ta at 3.305, 2 Ta at 3.312", "bader_charge_e": -0.02}, "neighbours_ang": "2 Ta at 2.667, 2 Ta at 2.726, 1 Ta at 2.818, 1 Ta at 2.830, 1 Ta at 2.861, 1 Ta at 2.866, 2 Ta at 3.254, 2 Ta at 3.344", "move_off_the_site_ang": 0.13, "bader_charge_e": -0.7, "moment_muB": 2.12, "segregation_on_the_coarser_mesh_eV": -0.005}}, {"height_ang": -3.59, "segregation_energy_eV": {"r2SCAN": 0.077, "PBEsol": 0.13, "RPBE": 0.107}, "r2SCAN": {"without_the_guest": {"neighbours_ang": "2 Ta at 2.848, 4 Ta at 2.862, 2 Ta at 2.870, 2 Ta at 3.292, 2 Ta at 3.305, 2 Ta at 3.312", "bader_charge_e": 0.02}, "neighbours_ang": "2 Ta at 2.751, 2 Ta at 2.787, 2 Ta at 2.796, 2 Ta at 2.806, 2 Ta at 3.299, 2 Ta at 3.330, 2 Ta at 3.357", "move_off_the_site_ang": 0.03, "bader_charge_e": -0.64, "moment_muB": 1.91, "segregation_on_the_coarser_mesh_eV": 0.085}}, {"height_ang": -5.91, "segregation_energy_eV": {"r2SCAN": 0.013}, "r2SCAN": {"without_the_guest": {"neighbours_ang": "2 Ta at 2.848, 4 Ta at 2.862, 2 Ta at 2.867, 2 Ta at 3.292, 4 Ta at 3.307", "bader_charge_e": 0.01}, "neighbours_ang": "2 Ta at 2.760, 6 Ta at 2.788, 2 Ta at 3.311, 4 Ta at 3.333", "move_off_the_site_ang": 0.0, "bader_charge_e": -0.7, "moment_muB": 1.73, "segregation_on_the_coarser_mesh_eV": 0.021}}, {"height_ang": -8.25, "segregation_energy_eV": {"r2SCAN": 0.001}, "r2SCAN": {"without_the_guest": {"neighbours_ang": "6 Ta at 2.862, 2 Ta at 2.867, 6 Ta at 3.306", "bader_charge_e": 0.0}, "neighbours_ang": "4 Ta at 2.780, 4 Ta at 2.784, 2 Ta at 3.329, 3 Ta at 3.334, 1 Ta at 3.337", "move_off_the_site_ang": 0.0, "bader_charge_e": -0.71, "moment_muB": 1.73, "segregation_on_the_coarser_mesh_eV": 0.013}}, {"height_ang": -10.59, "role": "the reference", "stands_at_eV": 0.0, "r2SCAN": {"without_the_guest": {"neighbours_ang": "8 Ta at 2.862, 6 Ta at 3.305", "bader_charge_e": 0.0}, "neighbours_ang": "6 Ta at 2.779, 2 Ta at 2.784, 4 Ta at 3.331, 2 Ta at 3.336", "move_off_the_site_ang": 0.0, "bader_charge_e": -0.72, "moment_muB": 1.71}}], "change_in_the_fault's_energy_for_each_percent_of_those_sites_mJ_per_m2": {"about": "It's an estimate for dilute guests spread at random, with no segregation. One part sums the energies on the 6 atomic planes of Ta nearest the fault, and is uncertain by about 0.6, from the reference alone. The other is from the fault's own stress, as each per cent changes the lattice by −0.127%, taken as alike along all axes.", "r2SCAN": 1.3, "its_parts": {"from_the_sites": 2.8, "from_the_lattice": -1.5}}, "relaxation_volume_at_the_reference_from_the_cell's_pressure_r2SCAN_ang3": -6.9, "clean_fault_r2SCAN": {"energy_mJ_per_m2": 765, "expansion_along_the_normal_ang": 0.14, "volume_for_each_site_ang3": 18.17}, "perfect_crystal_r2SCAN": {"space_group": "Im-3m (229)", "unstrained_cell_to_which_the_indices_refer": {"a_ang": 3.305, "b_ang": 3.305, "c_ang": 3.305, "alpha": 90.0, "beta": 90.0, "gamma": 90.0}, "bulk_modulus_at_fixed_shape_and_sites_GPa": 200}, "structures_r2SCAN": {"about": "The atoms are those nearest the guest, in Å from it, with z along the fault's normal.", "cell_ang": [[7.633, -5.397, 0.0], [1.908, 10.794, 0.0], [-1.431, 0.0, 21.175]], "at_a_height_of_-1.24_ang": ["Fe 0.000 0.000 0.000", "Ta 0.900 -2.506 0.136", "Ta -0.912 2.504 0.138", "Ta 0.946 1.320 -2.188", "Ta -0.955 -1.318 -2.186", "Ta 2.816 0.022 0.087", "Ta -2.828 -0.020 0.086", "Ta 1.372 0.023 2.511", "Ta -1.385 -0.019 2.509", "Ta 1.918 -1.361 -2.247", "Ta -1.925 1.362 -2.245", "Ta 1.925 2.728 0.148", "Ta -1.936 -2.725 0.150", "Ta 0.476 2.761 2.625", "Ta -0.485 -2.765 2.625", "Ta 2.365 -2.703 2.581", "Ta -2.378 2.712 2.582", "Ta -0.004 -0.001 -4.537", "Ta -0.011 -4.026 -2.192", "Ta -0.001 4.029 -2.192", "Ta 3.813 1.353 -2.200", "Ta -3.825 -1.352 -2.199", "Ta -3.821 2.699 0.128", "Ta -4.252 0.000 2.592", "Ta 3.334 2.693 2.624", "Ta -3.347 -2.695 2.623", "Ta -0.489 1.344 4.921", "Ta 0.481 -1.346 4.921"], "at_the_reference": ["Fe 0.000 0.000 0.000", "Ta 0.929 1.314 -2.265", "Ta -0.929 -1.314 2.265", "Ta 0.929 1.313 2.266", "Ta -0.929 -1.313 -2.266", "Ta 2.780 -0.007 -0.002", "Ta -2.780 0.007 0.002", "Ta -0.933 2.623 0.000", "Ta 0.933 -2.623 0.000", "Ta -1.924 1.362 2.353", "Ta -1.924 1.362 -2.353", "Ta 1.924 -1.362 2.353", "Ta 1.924 -1.362 -2.353", "Ta 1.927 2.724 0.000", "Ta -1.927 -2.724 0.000", "Ta 0.000 0.001 -4.654", "Ta 0.000 -0.001 4.654", "Ta 3.806 1.344 2.320", "Ta -3.806 -1.344 -2.320", "Ta -0.003 4.037 -2.320", "Ta 0.003 -4.037 2.320", "Ta -0.002 4.037 2.320", "Ta 3.808 1.344 -2.321", "Ta -3.808 -1.344 2.321", "Ta 0.002 -4.037 -2.320", "Ta 3.816 -2.699 0.000"]}, "notes_on_the_results": {"doubts": ["In PBEsol the largest moments at the main sites are 0, 0 and 0 μB, unlike r²SCAN's, so its energies are of another magnetic state.", "In RPBE the largest moments at the main sites are 0.4, 1.14 and 0.99 μB, unlike r²SCAN's, so its energies are of another magnetic state."]}, "run_times": ["r²SCAN relaxation of the perfect crystal, in the DFT code (1 atoms): 18 s on 8 vCPUs (AMD EPYC).", "r²SCAN single points of the perfect crystal, in the DFT code (9 atoms): 131 s on 8 vCPUs (AMD EPYC).", "r²SCAN relaxations and single points along a slip, in the DFT code (9 atoms): 742 s on 16 vCPUs (AMD EPYC).", "a search of a guest's sites and forms on the learned potential PET-MAD (108 atoms): 23 s on 16 vCPUs (Intel Xeon).", "r²SCAN runs of the wide cell without a guest, in the DFT code, 2 runs (108 atoms): 412 to 974 s each on 16 vCPUs (AMD EPYC).", "r²SCAN relaxation and single point of a guest at one site, in the DFT code, 5 runs (108 atoms): 141 to 185 s each on one H100.", "PBEsol search for the perfect crystal's volume, in the DFT code (1 atoms): 7 s on 8 vCPUs (AMD EPYC).", "PBEsol single points on r²SCAN's structures, in the DFT code, 3 runs (108 atoms): 53 to 67 s each on one H100.", "RPBE search for the perfect crystal's volume, in the DFT code (1 atoms): 6 s on 8 vCPUs (AMD EPYC).", "RPBE single points on r²SCAN's structures, in the DFT code, 3 runs (108 atoms): 77 to 102 s each on one H100."]}